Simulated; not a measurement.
{"formula": "Sr3RuO6", "space_group": "P1", "property": "magnetic ground state among collinear orders", "method": {"name": "r²SCAN", "program": "dft", "known_error": "On oxides and halides that come out as metals without a U in our tests, it told rightly whether a magnet has a net moment or is an antiferromagnet in 25 of 44, and gave moments to 32 of 38 that have no magnetic order. Its competing phases and elements may have used one too. Put on one zero, their energies agreed within 0.13 meV per atom in nine of ten, but about one magnetic run in fifty ended in another state."}, "notes": ["The moments are spins alone, and a site's is that within a sphere whose radius is about 0.4 of its atom's shortest bond. That holds only a third to three quarters of a 4d or 5d ion's spin.", "A label such as Ru1 counts that element's sites, in the structure's order.", "The polarisation is averaged over about 0.1 eV.", "Without a U, r²SCAN can turn an insulating oxide or halide with moments into a metal.", "r²SCAN can give a metal moments that are too large, or that the real one lacks, and can choose the wrong order."], "caution": "Some of these results are doubtful; see the notes after them.", "values": {"magnetic_order": "ferrimagnetic", "kind_of_order_is_decided_in_this_method": false, "net_moment_μB_per_formula_unit": 0.67, "magnetisation_T": 0.056, "site_moments_μB": {"Ru1": -1.51, "Ru2": 0.98, "Ru3": -0.51, "Ru4": 0.78, "Ru5": 1.19, "Ru6": 1.08, "O1": -0.11, "O2": 0.06, "O3": 0.06, "O4": -0.09, "O5": 0.06, "O6": 0.09, "O7": 0.11, "O8": 0.15, "O9": -0.12, "O10": -0.11, "O11": 0.06, "O12": 0.07, "O13": -0.11, "O14": 0.04, "O15": -0.1, "O16": 0.12, "O17": -0.09, "O18": 0.11, "O20": -0.07, "O21": -0.14, "O23": 0.06, "O24": 0.11, "O25": 0.06, "O26": 0.08, "O28": 0.09, "O29": 0.11, "O30": 0.11, "O31": 0.05, "O32": 0.1, "O33": 0.07, "O34": 0.08, "O35": 0.08, "O36": -0.09}, "spin_polarisation_at_fermi_level_percent": 72, "whole_band_gap_of_the_insulating_spin_eV": 0.24, "list_of_orders": [{"order": "parallel spins", "energy_meV_per_magnetic_atom": 0}, {"order": "spins opposed in none of the Ru1–Ru3 pairs at 5.63 Å, all of the Ru1–Ru4 pairs at 5.67 Å, all of the Ru4–Ru6 pairs at 5.67 Å, none of the Ru1–Ru5 pairs at 5.69 Å and all of the Ru2–Ru6 pairs at 5.70 Å", "energy_meV_per_magnetic_atom": 0.2}, {"order": "spins opposed in none of the Ru1–Ru3 pairs at 5.63 Å, all of the Ru1–Ru4 pairs at 5.67 Å, none of the Ru4–Ru6 pairs at 5.67 Å, none of the Ru1–Ru5 pairs at 5.69 Å and all of the Ru2–Ru6 pairs at 5.70 Å", "energy_meV_per_magnetic_atom": 0.6}, {"order": "the ground state's order (spins opposed in none of the Ru1–Ru3 pairs at 5.63 Å, all of the Ru1–Ru4 pairs at 5.67 Å, none of the Ru4–Ru6 pairs at 5.67 Å, all of the Ru1–Ru5 pairs at 5.69 Å and none of the Ru2–Ru6 pairs at 5.70 Å)", "energy_meV_per_magnetic_atom": 0.8}, {"order": "spins opposed in all of the Ru1–Ru3 pairs at 5.63 Å, all of the Ru1–Ru4 pairs at 5.67 Å, none of the Ru4–Ru6 pairs at 5.67 Å, none of the Ru1–Ru5 pairs at 5.69 Å and all of the Ru2–Ru6 pairs at 5.70 Å", "energy_meV_per_magnetic_atom": 1.2}]}, "structure": {"cell": {"a": 10.19, "b": 9.986, "c": 10.17, "alpha": 79.42, "beta": 69.4, "gamma": 59.84}, "sites": [["Sr", "1a", 0, 0, 0], ["Sr", "1a", -0.0249, 0.9707, 0.3469], ["Sr", "1a", 0.0106, 0.3413, 0.0302], ["Sr", "1a", 0.0618, 0.6685, 0.8147], ["Sr", "1a", 0.1586, 1.0123, 0.5919], ["Sr", "1a", 0.2871, 0.2878, 0.3392], ["Sr", "1a", 0.3006, 0.6275, 0.4522], ["Sr", "1a", 0.3275, 0.6983, 0.0859], ["Sr", "1a", 0.3907, 1.0206, 0.8363], ["Sr", "1a", 0.3743, 0.3893, 0.9513], ["Sr", "1a", 0.5131, 0.2829, 0.5851], ["Sr", "1a", 0.5929, 0.9241, 0.4481], ["Sr", "1a", 0.6029, 0.6855, 0.259], ["Sr", "1a", 0.666, 0.983, 0.0333], ["Sr", "1a", 0.6898, 0.6485, 0.8962], ["Sr", "1a", 0.7899, 0.2945, 0.7855], ["Sr", "1a", 0.8745, 0.3601, 0.4006], ["Sr", "1a", 0.9136, 0.6425, 0.5544], ["Ru", "1a", 0.1462, 0.313, 0.6882], ["Ru", "1a", 0.3133, 1.0069, 0.1855], ["Ru", "1a", 0.4745, 0.6616, 0.6947], ["Ru", "1a", 0.6413, 0.3224, 0.2086], ["Ru", "1a", 0.819, 0.9896, 0.6841], ["Ru", "1a", 0.9714, 0.6657, 0.1914], ["O", "1a", 0.0316, 0.3237, 0.5643], ["O", "1a", 0.0311, 0.8231, 0.5783], ["O", "1a", 0.0853, 0.4452, 0.1866], ["O", "1a", 0.0701, 0.1789, 0.8219], ["O", "1a", 0.077, 0.6814, 0.3042], ["O", "1a", 0.1429, 0.1275, 0.3292], ["O", "1a", 0.1329, 0.6773, 0.0193], ["O", "1a", 0.1858, 1.0119, 0.08], ["O", "1a", 0.2187, 0.442, 0.5514], ["O", "1a", 0.2519, 0.3173, 0.8159], ["O", "1a", 0.3063, 0.816, 0.8122], ["O", "1a", 0.2975, 0.8285, 0.287], ["O", "1a", 0.3397, 0.128, 0.5951], ["O", "1a", 0.3546, 0.1566, 0.0698], ["O", "1a", 0.3589, 0.5576, 0.7002], ["O", "1a", 0.4228, 0.4441, 0.2026], ["O", "1a", 0.4286, 0.7643, 0.5288], ["O", "1a", 0.4648, 0.987, 0.2724], ["O", "1a", 0.4951, 0.8492, 0.0502], ["O", "1a", 0.5235, 0.544, 0.8731], ["O", "1a", 0.5974, 0.7654, 0.6838], ["O", "1a", 0.5821, 0.1943, 0.3374], ["O", "1a", 0.5929, 0.4422, 0.3726], ["O", "1a", 0.6171, 0.1583, 0.7939], ["O", "1a", 0.6603, 0.4982, 0.6134], ["O", "1a", 0.6992, 0.2158, 0.0468], ["O", "1a", 0.6909, 0.4761, 0.0996], ["O", "1a", 0.7334, 0.9816, 0.5512], ["O", "1a", 0.7751, 0.8398, 0.8009], ["O", "1a", 0.8081, 0.6481, 0.3627], ["O", "1a", 0.8583, 0.666, 0.0715], ["O", "1a", 0.8607, 0.2118, 0.2102], ["O", "1a", 0.8691, 0.1437, 0.5669], ["O", "1a", 0.8464, 0.8874, 0.1971], ["O", "1a", 0.9272, 0.9869, 0.8082], ["O", "1a", 0.9581, 0.4914, 0.7873]], "relaxed_in": "r²SCAN", "starting_structure": "a guess, made by putting other elements into another crystal's structure, and relaxing or resizing it with learned potentials"}, "ground_state": {"method": "r²SCAN", "program": "dft", "energy_above_hull_meV_per_atom": 0}, "notes_on_the_results": {"notes": ["By their coarse meshes of k-points, the list's energies can be several meV off.", "The crystal's relaxation moved far from the starting structure.", "The magnetic order is undecided, since the lowest states are too close to rank with confidence. One of them has opposed spins and no net moment, and the values are for another. Spins are parallel out to 5.65 Å, and opposed in all of the Ru1–Ru4 pairs at 5.68 Å and in none of the Ru2–Ru6 pairs at 5.69 Å.", "No state is clearly lower than this one, of those found from 48 collinear starts. The list's distances and energies, per Ru, are from rougher runs with fewer k-points, on the structure relaxed from parallel spins. With the two compared states relaxed and with the full k-points, this state lies 0.9 meV per Ru below parallel spins. The list leaves out further states, from +1.0 up.", "It is a half-metal, with its gap in the minority spin. The polarisation's average reaches an edge of that gap, so the polarisation isn't a half-metal's 100% in the other spin, and the crystal may only be near one.", "The ground state leaves out spin–orbit coupling, which is strong on Ru, and can change or remove the moments, and with them the order and any gap."]}}